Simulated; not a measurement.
{"formula": "CuAlGeS4", "space_group": "I-4", "property": "phonon spectrum", "method": {"name": "harmonic phonons by finite displacements in r²SCAN", "program": "The DFT code for the forces and phonopy 4.13 for the dynamical matrices, with our own scripts for the force constants, their interpolation and the sums", "known_error": "In our tests of r²SCAN on insulators without moments, the highest optical frequency at Γ, without any longitudinal shift, was typically 1.3% from the measured one (91 crystals) and the entropy at 298 K 1.2% (62), with nine in ten within about 6 and 4%, but one soft polar mode was 30% too low. Those tests had phonopy's usual interpolation, and not this one, which hasn't been tested against measurement. It's least sure for the softest sound waves, which it can make too stiff or too soft, and so for the displacements, above all in layers, chains or molecules."}, "notes": ["The force constants are from frozen waves at 4 distinct wavevectors, on a superlattice that is at least 10 Å across.", "The LO–TO splitting is from Born charges and ε∞ found by perturbation theory with r²SCAN.", "The optical frequencies at Γ are without the shift of the longitudinal modes.", "The sums over the modes are given whether or not the crystal survives to each temperature, and leave out anharmonicity and thermal expansion.", "An instability between the calculated wavevectors could be missed, as could a weak one to a uniform strain.", "The Debye temperature is that of a Debye spectrum with the same mean frequency, and can lie far from the usual one, which rests on the sound waves.", "Wavevectors q are in the reciprocal axes of the conventional cell.", "The remaining notes are on the crystal's structure and ground state.", "r²SCAN puts Cu's and Ag's filled d levels too high, so such a compound's gap is typically 0.6 to 1.1 eV too narrow, and can close."], "structure": {"cell": {"a": 5.255, "c": 10.185}, "sites": [["Cu", "2a", 0, 0, 0], ["Al", "2c", 0, 0.5, 0.25], ["Ge", "2b", 0, 0, 0.5], ["S", "8g", 0.2391, 0.2496, 0.6287]], "relaxed_in": "r²SCAN", "starting_structure": "a guess, made by putting other elements into another crystal's structure, and relaxing or resizing it with learned potentials"}, "values": {"has_imaginary_modes": false, "highest_frequency_cm-1": 468, "optical_frequencies_at_gamma_cm-1": [103, 103, 106, 164, 164, 214, 230, 235, 235, 246, 315, 368, 368, 371, 384, 413, 444, 444], "highest_longitudinal_frequency_at_gamma_cm-1": 468, "frequencies_at_zone_boundary_cm-1": {"q = (1/2, 0, 1/2)": [70, 88, 95, 99, 110, 129, 145, 163, 203, 206, 233, 242, 255, 311, 345, 373, 387, 396, 417, 453, 463], "q = (1/2, 1/2, 0)": [72, 78, 81, 96, 104, 120, 141, 141, 211, 223, 230, 233, 268, 331, 344, 367, 387, 387, 424, 445, 461], "q = (0, 0, 1)": [75, 75, 92, 116, 116, 130, 142, 142, 185, 229, 229, 236, 243, 322, 346, 372, 372, 409, 455, 455, 455]}, "dispersion_cm-1": {"(ζ, 0, 0)": {"ζ = 0": [0, 0, 0, 103, 104, 106, 164, 166, 214, 230, 235, 237, 246, 315, 368, 371, 384, 385, 413, 444, 468], "ζ = 1/4*": [51, 55, 69, 98, 105, 111, 157, 164, 210, 216, 230, 241, 256, 313, 358, 373, 383, 392, 413, 447, 466], "ζ = 1/2*": [78, 90, 93, 96, 113, 118, 146, 164, 204, 207, 231, 244, 257, 312, 342, 374, 387, 395, 419, 453, 461], "ζ = 3/4*": [78, 83, 95, 106, 113, 127, 142, 156, 193, 217, 233, 243, 246, 320, 338, 373, 381, 402, 438, 455, 458], "ζ = 1": [75, 75, 92, 116, 116, 130, 142, 142, 185, 229, 229, 236, 243, 322, 346, 372, 372, 409, 455, 455, 455]}, "(ζ, ζ, 0)": {"ζ = 0": [0, 0, 0, 103, 104, 106, 164, 166, 214, 230, 235, 237, 246, 315, 368, 371, 384, 385, 413, 444, 468], "ζ = 1/8*": [31, 40, 56, 101, 104, 109, 161, 164, 212, 224, 228, 240, 254, 314, 363, 371, 382, 390, 413, 445, 467], "ζ = 1/4*": [56, 72, 92, 99, 104, 110, 152, 156, 209, 217, 222, 245, 262, 315, 355, 373, 380, 393, 414, 447, 464], "ζ = 3/8*": [70, 82, 86, 99, 102, 119, 143, 145, 211, 219, 222, 243, 266, 323, 350, 370, 383, 391, 420, 447, 461], "ζ = 1/2": [72, 78, 81, 96, 104, 120, 141, 141, 211, 223, 230, 233, 268, 331, 344, 367, 387, 387, 424, 445, 461]}, "(0, 0, ζ)": {"ζ = 0": [0, 0, 0, 103, 103, 107, 164, 164, 224, 230, 235, 235, 250, 315, 368, 368, 371, 388, 444, 444, 460], "ζ = 1/4*": [27, 27, 41, 104, 104, 107, 162, 162, 215, 234, 234, 236, 248, 317, 364, 369, 369, 394, 445, 445, 459], "ζ = 1/2*": [52, 52, 76, 106, 106, 109, 156, 156, 202, 232, 232, 239, 245, 320, 354, 370, 370, 401, 449, 449, 457], "ζ = 3/4*": [69, 69, 91, 111, 111, 120, 148, 148, 191, 230, 230, 237, 244, 321, 348, 371, 371, 407, 453, 453, 456], "ζ = 1": [75, 75, 92, 116, 116, 130, 142, 142, 185, 229, 229, 236, 243, 322, 346, 372, 372, 409, 455, 455, 455]}}, "density_of_states": {"bin_width_cm-1": 25, "percent_of_modes": [0, 1, 5, 11, 10, 6, 5, 1, 9, 10, 4, 0, 4, 4, 6, 9, 4, 4, 7]}, "mean_frequency_cm-1": 246, "mean_frequency_by_element_cm-1": {"Cu": 116, "Al": 327, "Ge": 207, "S": 267}, "debye_temperature_of_the_mean_frequency_K": 471, "widest_gap_cm-1": 39, "branch_groups": [{"branches": 8, "range_cm-1": [0, 166], "kinetic_energy_percent": {"S": 38, "Cu": 31, "Ge": 23}}, {"branches": 5, "range_cm-1": [185, 272], "kinetic_energy_percent": {"S": 74, "Cu": 11, "Al": 11}}, {"branches": 8, "range_cm-1": [311, 468], "kinetic_energy_percent": {"S": 66, "Al": 22, "Ge": 12}}], "zero_point_energy_meV_per_atom": 45.7, "vibrational_free_energy_meV_per_atom": {"50 K": 45, "100 K": 43, "200 K": 29, "298 K": 6, "600 K": -106, "1000 K": -311}, "vibrational_entropy_J_per_K_mol_atoms": {"50 K": 2.4, "100 K": 8.0, "200 K": 18.6, "298 K": 26.7, "600 K": 42.9, "1000 K": 55.3}, "isochoric_heat_capacity_J_per_K_mol_atoms": {"50 K": 5.1, "100 K": 11.5, "200 K": 18.8, "298 K": 21.7, "600 K": 24.1, "1000 K": 24.6}, "isochoric_specific_heat_at_298_K_J_per_g_K": 0.522, "mean_on_site_force_constant_N_per_m": {"Cu": 63, "Al": 203, "Ge": 248, "S": 160}, "rms_displacement_along_one_axis_at_298_K_Å": {"Cu": 0.118, "Al": 0.093, "Ge": 0.085, "S": 0.094}, "rms_displacement_along_one_axis_at_0_K_Å": {"Cu": 0.052, "Al": 0.052, "Ge": 0.041, "S": 0.051}, "rms_displacement_by_axis_at_298_K_Å": {"Cu": {"c": 0.123, "perpendicular to c": 0.115}, "Al": {"c": 0.086, "perpendicular to c": 0.096}, "Ge": {"c": 0.086, "perpendicular to c": 0.084}, "S": {"c": 0.094, "perpendicular to c": 0.093}}}, "ground_state": {"method": "r²SCAN", "program": "dft", "energy_above_hull_meV_per_atom": 3, "magnetic_order": "none"}, "notes_on_the_results": {"notes": ["For the interpolation, each force constant, apart from the dipoles' part, which is summed by Ewald's method, is shared among its pair's periodic images, with weights that fall as the seventh power of their distance, and the shares are then adjusted to meet Born and Huang's conditions of rotational invariance and zero stress. That leaves the modes at the superlattice's own wavevectors as they were calculated.", "The zone's boundary is listed only where a wave doubles the cell. The softest mode there has 45% of its kinetic energy on Cu, 32% on S and 15% on Ge. Cu moves furthest.", "The dispersion's lines are in the reciprocal axes of the conventional cell, and run from Γ up to the wave that doubles the primitive cell. A point with * is interpolated, which is least sure for the lowest branches, and can make a real mode imaginary, or an imaginary one real. At ζ = 0 the longitudinal modes have their shift for that direction."]}, "run_times": {"this_property": ["r²SCAN single point, 13 runs (7 atoms, 6×6×6 k-mesh): 13 to 21 s each on 4 vCPUs (AMD EPYC), summing to 4.3 min.", "r²SCAN single point, 38 runs (14 atoms, 108 k-points): 8 to 17 s each on 16 vCPUs (AMD EPYC), summing to 7.4 min.", "r²SCAN DFPT permittivity and Born charges with their ground state (7 atoms, 5×5×5 k-mesh, 7×7×7 k-mesh for the density and further k-points of its own for the field's response): 16 s on 16 vCPUs (AMD EPYC).", "phonopy, phonon spectrum and thermal properties from given force constants (7 atoms): 3 s on 4 vCPUs (Intel Xeon).", "phonopy, phonon spectrum and thermal properties from given force constants (7 atoms): 16 s on 1 vCPU (Intel Xeon).", "phonopy, phonon density of states from given force constants (7 atoms): 7 s on 1 vCPU (Intel Xeon).", "phonopy, phonon dispersion from given force constants (7 atoms): 1 s on 1 vCPU (Intel Xeon).", "Together these used 2.3 vCPU-hours."]}}